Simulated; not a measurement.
{"formula": "FrTl3Cl8", "space_group": "P-3m1", "property": "effective masses", "method": {"name": "r²SCAN+rVV10 without spin–orbit coupling or phonons, as the bare bands' conductivity masses, averaged over each edge's carriers at 300 K", "program": "The DFT code and BoltzTraP2 26.3.1"}, "notes": ["A carrier's mass is the harmonic mean over directions.", "The distance to the next band is the least at one k-point, among the states within 0.1 eV of the edge.", "Spin–orbit coupling on its heavy atoms can change the masses markedly.", "Values are capped at 50 mₑ. A heavier mass is only rough, and the interpolation's noise can make it far too light.", "The remaining notes are on the crystal's structure and ground state.", "Nearly all the compounds of Fr from which the hull is built are copies of like elements' compounds, so a missing competing phase is likelier than usual.", "The gap of a halide in r²SCAN+rVV10 is typically 25 to 35% too narrow, by our tests."], "caution": "Some of these results are doubtful; see the notes after them.", "values": {"electron_mass_mₑ": 0.54, "electron_masses_by_direction_mₑ": {"in the ab plane": 0.41, "along c": 1.4}, "electron_density_of_states_mass_mₑ": 0.59, "effective_density_of_conduction_states_at_300_K_per_cm3": 1.1e+19, "conduction_bottom_at": "A", "distance_to_the_next_conduction_band_eV": 0.8, "hole_mass_mₑ": 11, "hole_masses_by_direction_mₑ": {"in the ab plane": 7.8, "along c": "over 50"}, "hole_density_of_states_mass_mₑ": 10, "effective_density_of_valence_states_at_300_K_per_cm3": 8.1e+20, "valence_top_at": "K", "distance_to_the_next_valence_band_eV": 0.29}, "structure": {"cell": {"a": 7.572, "c": 10.441}, "sites": [["Fr", "1a", 0, 0, 0], ["Tl", "1b", 0, 0, 0.5], ["Tl", "2d", "1/3", "2/3", 0.1925], ["Cl", "2d", "1/3", "2/3", 0.9597], ["Cl", "6i", 0.1592, 0.8408, 0.2776]], "relaxed_in": "r²SCAN+rVV10", "starting_structure": "a guess, made by putting other elements into another crystal's structure, with its cell estimated from like compounds, by learned potentials and a fit to DFT's volumes"}, "ground_state": {"method": "r²SCAN+rVV10", "program": "dft", "energy_above_hull_meV_per_atom": 108, "magnetic_order": "none"}, "notes_on_the_results": {"notes": ["Holes, whose edge lies at K: 7.75 mₑ in the ab plane and 57 along c, with a harmonic mean of 10.9. Their density-of-states mass, with all bands and valleys, is 10.1 mₑ. At the edge's own wavevector, the next band lies 0.59 eV lower. Among the states within 0.1 eV of the edge, that vertical distance falls to about 0.29 eV."], "on_the_method": {"known_error": "We have no test on bands as narrow as its holes', whose masses depend strongly on the functional, and whose real carriers often hop as small polarons, while in our tests the electrons' masses of 12 semiconductors were 8% off HSE06's."}}, "run_times": {"this_property": ["r²SCAN+rVV10 single point with band energies, 5 runs (12 atoms, 18 k-points): from 15 s (bands at 24 k-points) to 57 s (bands at 320 k-points) on 16 vCPUs, summing to 2.8 min.", "BoltzTraP2, band interpolation and Boltzmann transport (12 atoms, 6 bands, 194 irreducible k-points): 4 s on 4 vCPUs (AMD EPYC).", "Together these used 45 vCPU-minutes."]}}